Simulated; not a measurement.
{"formula": "Ti6GaAl5", "space_group": "P2/m", "property": "Bader charges", "method": {"name": "r²SCAN, with Bader's analysis of the density", "program": "our DFT code", "known_error": "In our tests on over 100 crystals, our DFT code's and VASP's mean charges of an element differed by 0.01 e in the median, and by about 0.3 e at most, in perchlorates, where our DFT code's match a calculation with all the electrons."}, "notes": ["Sites are numbered by element in the order of the structure's list, and are given only where an element's atoms differ by 0.05 e or more.", "A Bader charge is not an oxidation state: in a salt it's usually smaller, and in an alloy it also counts how the atoms share the space.", "Our own script averages the atoms' charges, and gives any maximum of the density on a bond between two like atoms of a non-metal or metalloid to those atoms.", "Electrons between the atoms, as in an electride, count as an atom's unless the density has a maximum there.", "The remaining notes are on the crystal's structure and ground state.", "r²SCAN can give a metal moments that are too large, or that the real one lacks, and can choose the wrong order."], "structure": {"cell": {"a": 4.933, "b": 5.631, "c": 6.915, "beta": 91.5}, "sites": [["Ti", "2i", 0, 0.2498, 0], ["Ti", "4o", 0.3315, 0.2496, 0.333], ["Ga", "1d", 0.5, 0, 0], ["Al", "1e", 0.5, 0.5, 0], ["Al", "2m", 0.1688, 0, 0.6651], ["Al", "2n", 0.1691, 0.5, 0.6654]], "relaxed_in": "r²SCAN", "starting_structure": "a guess, made by putting other elements into another crystal's structure, and relaxing or resizing it with learned potentials"}, "values": {"mean_charges_e": {"Ti": 0.81, "Ga": -1.41, "Al": -0.68}, "charges_of_unlike_sites_e": {"Al1": -0.61, "Al2": -0.66, "Al3": -0.74}, "mean_basin_volumes_Å3": {"Ti": 12.8, "Ga": 21.7, "Al": 18.7}}, "ground_state": {"method": "r²SCAN", "program": "our DFT code", "energy_above_hull_meV_per_atom": 3, "magnetic_order": "antiferromagnetic"}, "run_times": {"this_property": ["Our DFT code, r²SCAN single point with Bader charges, 2 runs (24 atoms, 240 k-points, spin-polarised): 63 s to 2.2 min each on 16 vCPUs (AMD EPYC)."]}}